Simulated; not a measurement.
{"property": "how strain changes a point defect's energies", "host": "bixbyite Sc2O3", "formula": "Sc2O3", "defect": "N on a site of O paired with Zr on a site of Sc", "symbol": "N_O–Zr_Sc", "method": "Plane-wave PAW DFT, in a supercell of 160 sites with one k-point away from Γ, Gaussian smearing of 0.01 eV and no symmetry, at 0 K and without vibrations, dispersion or spin–orbit coupling. Each charge starts from its own lowest site, structure and spin, which a search of many sites, rebonded shapes and random moves had found in r²SCAN and HSE06, without strain and with an older build. HSE06 relaxed the atoms to 0.005 eV/Å without strain, and to 0.01 at each strain of the series. DD-r²SCAN and r²SCAN each moved the atoms again, without strain. Each method has its own lattice and elastic constants, and its cutoff's middle is 510 eV in HSE06, 570 eV in DD-r²SCAN and 570 eV in r²SCAN. DD-r²SCAN is a dielectric-dependent global hybrid on r²SCAN, whose 23.5% of exact exchange is the inverse of r²SCAN's optical permittivity. Each relaxed cell was searched for lower electronic states, with an open shell's net spin held. A strained one starts from the unstrained structure and magnetic order, so another form may come lower under strain. Dipoles come from the stress less the perfect supercell's, averaged over the defect's own symmetry. Charged formation energies have Kumagai and Oba's correction, with r²SCAN's static permittivity and its slope in the strain. Their dipoles take the band edge's own slope, in place of the program's estimated offset.", "known_error": "Against measurements, and as a share of their mean size, HSE06 missed the volumes of 12 dopants in Si, Ge, GaAs and diamond by 20% on average, the pressure shifts of 16 levels in Si, Ge, GaAs and InP by 19%, and the traceless dipoles of 6 defects in Si and diamond by 26%, with every clear sign right. Most of those levels' shifts are largely the band's own. No other host was checked, and so no oxide or nitride.", "definitions": "Strain and stress are positive in tension. The conventional cell's a lies along x and its b in the plane of x and y, and tensors are listed as xx, yy, zz, yz, xz and xy. The elastic dipole is minus the formation energy's slope in the strain, with the atoms' chemical potentials fixed. The relaxation volume is that energy's slope in the pressure, where 1 Å³ is 6.24 meV/GPa. It's the crystal's change of volume at a fixed number of sites. An atom's listed neighbours are only its nearest, and may leave out bonds that are over about a tenth longer. A charged defect's values depend on where its electrons go, and have the Fermi level tied to the valence band's top unless they name the conduction band. Where a strain splits either edge, dipoles and slopes take its mean, while the series takes the highest valence state and the lowest conduction one. Under biaxial strain the crystal is a film on the named plane with a free face, and under uniaxial stress a bar along the named direction with free sides, both by linear elasticity. Slopes are for the printed orientation under each equivalent plane or direction. The series takes at each sign the one that lowers the energy most, as if the defect could turn. Each charge is oriented and turned by itself, so the difference of two charges' printed slopes needn't be a level's. The values hold only for the printed form and its copies under the host's symmetry. Any form on an unlike site or along an unlike bond wasn't strained, though it can lie close in energy and have slopes of the other sign.", "notes": ["By the search it can also take the charge +2, +3 and +5, at which it wasn't strained.", "All the methods share a supercell and k-point that needn't have the host's symmetry. Where an unpaired electron has nearly equal orbitals to choose from, that can pick one or turn the dipole."], "host_crystal": {"space_group": "Ia-3", "a_b_c_Å": {"HSE06": [9.825, 9.825, 9.825], "DD-r²SCAN": [9.799, 9.799, 9.799], "r²SCAN": [9.834, 9.834, 9.834]}, "volume_per_atom_Å3": {"HSE06": 11.85, "DD-r²SCAN": 11.76, "r²SCAN": 11.89}, "bulk_modulus_GPa": {"HSE06": 182, "DD-r²SCAN": 192, "r²SCAN": 182}, "elastic_constants_in_HSE06_GPa": {"C11": 292, "C12": 128, "C44": 95}, "band_gap_eV": {"HSE06": 5.71, "DD-r²SCAN": 6.73, "r²SCAN": 4.44}, "gap_under_pressure_meV_per_GPa": {"HSE06": 8.1, "DD-r²SCAN": 8.1, "r²SCAN": 8.3}, "dipole_to_add_per_unit_charge_for_the_conduction_band_in_HSE06_eV": [1.5, 1.5, 1.5, 0.0, 0.0, 0.0]}, "states": [{"charge": 1, "net_spin_μB": 1, "structure_in_HSE06": {"point_group_within_0.04_Å": "1", "in_words": "One Zr has 5 O at 2.05 to 2.16 Å and 1 N at 2.12 Å, and lies on a site of Sc, which in the perfect crystal has 6 neighbours at a mean 2.12 Å. One N has 1 Zr at 2.12 Å and 3 Sc at 2.13 to 2.35 Å, and lies on a site of O, which in the perfect crystal has 4 neighbours at a mean 2.12 Å. The largest moments, in μB, are 0.70 on N.", "nearest_atoms_Å": ["N -0.31 0.79 -0.64", "Zr 0.31 -0.79 0.65", "O 1.81 0.30 1.53", "O 1.81 -1.83 -0.32", "O -0.45 -2.28 1.88", "Sc 0.67 1.72 -2.29", "O -0.86 -1.87 -0.79", "O -0.86 0.40 2.02", "Sc -1.87 1.72 0.62", "Sc -1.87 -0.41 -1.92"]}, "Bader_charges_and_volumes_in_HSE06": "Zr +2.63 e and 10.3 Å³; N -1.35 e and 15.3 Å³; the perfect host's O -1.43 e and 14.1 Å³; the perfect host's Sc +2.14 e and 8.4 Å³", "elastic_dipole_eV": {"HSE06": [4.6, 3.8, 5.7, -0.8, -0.6, -0.1], "DD-r²SCAN": [4.9, 4.2, 6.2, -0.8, -0.7, 0.0], "r²SCAN": [4.7, 4.0, 5.9, -0.7, -0.6, -0.2]}, "relaxation_volume_Å3": {"HSE06": 4.1, "DD-r²SCAN": 4.2, "r²SCAN": 4.3}, "relaxation_volume_with_the_Fermi_level_at_the_conduction_band_Å3": {"HSE06": 5.4, "DD-r²SCAN": 5.6, "r²SCAN": 5.6}, "slopes_of_the_formation_energy": {"meV_per_%_of_biaxial_strain": {"(0 0 1)": {"HSE06": -34, "DD-r²SCAN": -36, "r²SCAN": -34}, "(0 1 0)": {"HSE06": -70, "DD-r²SCAN": -73, "r²SCAN": -70}, "(1 0 0)": {"HSE06": -55, "DD-r²SCAN": -60, "r²SCAN": -57}}, "meV_per_%_of_strain_under_uniaxial_stress": {"[1 1 0]": {"HSE06": -12, "DD-r²SCAN": -14, "r²SCAN": -11}, "[1 -1 0]": {"HSE06": -14, "DD-r²SCAN": -14, "r²SCAN": -15}, "[1 0 -1]": {"HSE06": -34, "DD-r²SCAN": -37, "r²SCAN": -35}, "[1 0 1]": {"HSE06": -19, "DD-r²SCAN": -19, "r²SCAN": -19}, "[0 1 -1]": {"HSE06": -31, "DD-r²SCAN": -33, "r²SCAN": -31}, "[0 1 1]": {"HSE06": -11, "DD-r²SCAN": -13, "r²SCAN": -13}}}}, {"charge": 0, "net_spin_μB": 0, "structure_in_HSE06": {"point_group_within_0.1_Å": "1", "in_words": "One Zr has 1 N at 2.01 Å and 5 O at 2.09 to 2.18 Å, and lies on a site of Sc, which in the perfect crystal has 6 neighbours at a mean 2.12 Å. One N has 1 Zr at 2.01 Å and 3 Sc at 2.08 to 2.15 Å, and lies on a site of O, which in the perfect crystal has 4 neighbours at a mean 2.12 Å.", "nearest_atoms_Å": ["N -0.34 0.72 -0.61", "Zr 0.34 -0.72 0.62", "Sc 0.69 1.68 -2.15", "O 1.88 0.30 1.59", "O 1.87 -1.83 -0.29", "Sc -1.74 1.69 0.62", "Sc -1.74 -0.39 -1.80", "O -0.39 -2.28 1.94", "O -0.80 0.39 2.08", "O -0.81 -1.97 -0.74"]}, "Bader_charges_and_volumes_in_HSE06": "Zr +2.58 e and 10.4 Å³; N -1.78 e and 15.5 Å³", "elastic_dipole_eV": {"HSE06": [3.9, 4.2, 3.8, -0.2, -0.6, 0.8], "DD-r²SCAN": [4.3, 4.6, 4.2, -0.2, -0.7, 0.9], "r²SCAN": [4.2, 4.6, 4.1, -0.2, -0.6, 0.8]}, "relaxation_volume_Å3": {"HSE06": 3.5, "DD-r²SCAN": 3.6, "r²SCAN": 3.8}, "slopes_of_the_formation_energy": {"meV_per_%_of_biaxial_strain": {"(0 0 1)": {"HSE06": -49, "DD-r²SCAN": -52, "r²SCAN": -51}, "(0 1 0)": {"HSE06": -40, "DD-r²SCAN": -43, "r²SCAN": -42}, "(1 0 0)": {"HSE06": -46, "DD-r²SCAN": -50, "r²SCAN": -48}}, "meV_per_%_of_strain_under_uniaxial_stress": {"[1 1 0]": {"HSE06": -29, "DD-r²SCAN": -31, "r²SCAN": -30}, "[1 -1 0]": {"HSE06": -8, "DD-r²SCAN": -9, "r²SCAN": -10}, "[1 0 -1]": {"HSE06": -23, "DD-r²SCAN": -25, "r²SCAN": -24}, "[1 0 1]": {"HSE06": -7, "DD-r²SCAN": -8, "r²SCAN": -8}, "[0 1 -1]": {"HSE06": -20, "DD-r²SCAN": -22, "r²SCAN": -21}, "[0 1 1]": {"HSE06": -14, "DD-r²SCAN": -16, "r²SCAN": -16}}}}, {"charge": -2, "net_spin_μB": 0, "structure_in_HSE06": {"point_group_within_0.1_Å": "1", "in_words": "One Zr has 4 O at 2.08 to 2.25 Å, 1 N at 2.09 Å and 1 O at 2.41 Å, and lies 0.27 Å from a site of Sc, which in the perfect crystal has 6 neighbours at a mean 2.12 Å. One N has 3 Sc at 2.06 to 2.10 Å and 1 Zr at 2.09 Å, and lies on a site of O, which in the perfect crystal has 4 neighbours at a mean 2.12 Å.", "nearest_atoms_Å": ["N 0.59 0.60 0.62", "Zr -0.59 -0.60 -0.62", "Sc 1.65 1.58 -0.86", "O -0.01 -2.07 0.73", "Sc -0.79 1.52 1.90", "Sc 1.27 -0.87 1.96", "O 0.50 0.34 -2.17", "O -1.87 -2.06 -1.55", "O -2.16 0.61 -1.67", "O -2.15 0.17 1.05"]}, "Bader_charges_and_volumes_in_HSE06": "Zr +1.94 e and 14.5 Å³; N -1.81 e and 15.8 Å³", "elastic_dipole_eV": {"HSE06": [11.3, 11.2, 11.1, -2.8, -1.7, 0.0], "DD-r²SCAN": [11.7, 11.6, 11.6, -2.9, -1.8, 0.1], "r²SCAN": [11.1, 11.1, 11.0, -2.8, -1.7, 0.0]}, "relaxation_volume_Å3": {"HSE06": 9.8, "DD-r²SCAN": 9.7, "r²SCAN": 9.7}, "relaxation_volume_with_the_Fermi_level_at_the_conduction_band_Å3": {"HSE06": 7.2, "DD-r²SCAN": 7.1, "r²SCAN": 7.1}, "slopes_of_the_formation_energy": {"meV_per_%_of_biaxial_strain": {"(0 0 1), (0 1 0)": {"HSE06": -127, "DD-r²SCAN": -130, "r²SCAN": -122}, "(1 0 0)": {"HSE06": -124, "DD-r²SCAN": -127, "r²SCAN": -121}}, "meV_per_%_of_strain_under_uniaxial_stress": {"[1 1 0], [1 -1 0]": {"HSE06": -48, "DD-r²SCAN": -50, "r²SCAN": -47}, "[1 0 -1]": {"HSE06": -70, "DD-r²SCAN": -72, "r²SCAN": -67}, "[1 0 1]": {"HSE06": -26, "DD-r²SCAN": -28, "r²SCAN": -26}, "[0 1 -1]": {"HSE06": -82, "DD-r²SCAN": -85, "r²SCAN": -80}, "[0 1 1]": {"HSE06": -13, "DD-r²SCAN": -13, "r²SCAN": -12}}}}], "levels": [{"transition": "(+1/0)", "above_the_valence_band_eV": {"HSE06": 1.65, "DD-r²SCAN": 2.27, "r²SCAN": 0.95}, "growth_of_its_distance_from_the_valence_band_meV_per_GPa": {"HSE06": -4, "DD-r²SCAN": -4, "r²SCAN": -3}, "growth_of_its_distance_from_the_conduction_band_meV_per_GPa": {"HSE06": 12, "DD-r²SCAN": 12, "r²SCAN": 12}}, {"transition": "(0/-2)", "notes": ["These charges' lowest forms are different centres, on unlike sites, along unlike axes or with their parts exchanged. So this level and its shifts hold only if the defect can move from one to the other.", "In r²SCAN it lies outside the gap."], "above_the_valence_band_eV": {"HSE06": 5.48, "DD-r²SCAN": 6.12, "r²SCAN": 4.63}, "growth_of_its_distance_from_the_valence_band_meV_per_GPa": {"HSE06": 20, "DD-r²SCAN": 19, "r²SCAN": 19}, "growth_of_its_distance_from_the_conduction_band_meV_per_GPa": {"HSE06": -12, "DD-r²SCAN": -11, "r²SCAN": -10}}], "agreement_of_the_methods": "Each of the defect's volumes and slopes has 3 methods. Of the 33 that aren't close to zero, they agree on every sign, and their range is a median 7% of the largest size. They agree on the order of the charges' volumes.", "series_in_HSE06": {"hydrostatic_pressure": {"volume_change_%": [-1.5, 0.0, 1.5], "pressure_GPa": [2.83, 0.0, -2.64], "band_gap_eV": [5.734, 5.712, 5.69], "charge_+1": {"change_in_formation_energy_meV": [72, 0, -69], "the_same_at_the_conduction_band_meV": [94, 0, -91], "mean_distance_from_Zr_to_its_5_nearest_O_Å": [2.093, 2.1, 2.108], "mean_distance_from_N_to_its_1_nearest_Zr_Å": [2.118, 2.125, 2.132]}, "charge_0": {"change_in_formation_energy_meV": [62, 0, -58], "mean_distance_from_Zr_to_its_1_nearest_N_Å": [2.007, 2.014, 2.021], "mean_distance_from_N_to_its_1_nearest_Zr_Å": [2.007, 2.014, 2.021]}, "charge_-2": {"change_in_formation_energy_meV": [169, 0, -168], "mean_distance_from_Zr_to_its_4_nearest_O_Å": [2.141, 2.149, 2.158], "mean_distance_from_N_to_its_3_nearest_Sc_Å": [2.078, 2.088, 2.098]}, "(+1/0)_above_the_valence_band_eV": [1.636, 1.647, 1.658], "(0/-2)_between_different_centres_above_the_valence_band_eV": [5.538, 5.484, 5.429]}, "biaxial_strain_on_(0 0 1)_unless_another_is_named": {"strain_%": [-2.0, -1.0, 0.0, 1.0, 2.0], "stress_GPa": [-6.55, -3.17, 0.0, 2.97, 5.76], "volume_change_per_unit_strain": 1.13, "band_gap_eV": [5.673, 5.697, 5.712, 5.649, 5.582], "rise_of_the_valence_top_beyond_its_mean_slope_meV": [67, 31, 0, 46, 92], "charge_+1": {"plane": ["(0 0 1)", "(0 0 1)", null, "(0 1 0)", "(0 1 0)"], "change_in_formation_energy_meV": [113, 58, 0, -25, -50], "the_same_at_the_conduction_band_meV": [74, 43, 0, -88, -181], "mean_distance_from_Zr_to_its_5_nearest_O_Å": [2.091, 2.095, 2.1, 2.106, 2.112], "mean_distance_from_N_to_its_1_nearest_Zr_Å": [2.118, 2.121, 2.125, 2.129, 2.133]}, "charge_0": {"plane": ["(0 1 0)", "(0 1 0)", null, "(0 0 1)", "(0 0 1)"], "change_in_formation_energy_meV": [85, 41, 0, -47, -90], "mean_distance_from_Zr_to_its_1_nearest_N_Å": [2.003, 2.008, 2.014, 2.019, 2.024], "mean_distance_from_N_to_its_1_nearest_Zr_Å": [2.003, 2.008, 2.014, 2.019, 2.024]}, "charge_-2": {"plane": ["(1 0 0)", "(1 0 0)", null, "(0 0 1)", "(0 0 1)"], "change_in_formation_energy_meV": [124, 66, 0, -216, -428], "mean_distance_from_Zr_to_its_4_nearest_O_Å": [2.137, 2.143, 2.149, 2.155, 2.161], "mean_distance_from_N_to_its_3_nearest_Sc_Å": [2.07, 2.079, 2.088, 2.094, 2.1]}, "(+1/0)_above_the_valence_band_eV": [1.619, 1.63, 1.647, 1.625, 1.607], "(0/-2)_between_different_centres_above_the_valence_band_eV": [5.504, 5.497, 5.484, 5.4, 5.316]}, "uniaxial_stress_along_[1 1 0]_unless_another_is_named": {"strain_%": [-1.0, 0.0, 1.0], "stress_GPa": [-2.39, 0.0, 2.29], "volume_change_per_unit_strain": 0.43, "band_gap_eV": [5.704, 5.712, 5.688], "rise_of_the_valence_top_beyond_its_mean_slope_meV": [15, 0, 18], "charge_+1": {"direction": ["[0 1 1]", null, "[1 0 -1]"], "change_in_formation_energy_meV": [25, 0, -16], "the_same_at_the_conduction_band_meV": [17, 0, -40], "mean_distance_from_Zr_to_its_5_nearest_O_Å": [2.096, 2.1, 2.103], "mean_distance_from_N_to_its_1_nearest_Zr_Å": [2.128, 2.125, 2.129]}, "charge_0": {"direction": ["[1 0 1]", null, "[1 1 0]"], "change_in_formation_energy_meV": [8, 0, -28], "mean_distance_from_Zr_to_its_1_nearest_N_Å": [2.011, 2.014, 2.014], "mean_distance_from_N_to_its_1_nearest_Zr_Å": [2.011, 2.014, 2.014]}, "charge_-2": {"direction": ["[0 1 1]", null, "[0 1 -1]"], "change_in_formation_energy_meV": [-17, 0, -116], "mean_distance_from_Zr_to_its_4_nearest_O_Å": [2.15, 2.149, 2.155], "mean_distance_from_N_to_its_3_nearest_Sc_Å": [2.088, 2.088, 2.094]}, "(+1/0)_above_the_valence_band_eV": [1.63, 1.647, 1.635], "(0/-2)_between_different_centres_above_the_valence_band_eV": [5.472, 5.484, 5.44]}}, "run_times": ["HSE06 relaxation and search for lower states of the perfect supercell, in the DFT code (160 atoms): 33 s on one H200.", "HSE06 relaxation and search for lower states, in the DFT code, 3 runs (160 atoms): 38 to 54 s each on one H100.", "HSE06 relaxations and searches for lower states under strain of the perfect supercell, in the DFT code, 9 runs (160 atoms): 60 to 115 s each on one H200.", "HSE06 relaxations and searches for lower states under strain, in the DFT code, 3 runs (160 atoms): 237 to 299 s each on one H100.", "DD-r²SCAN relaxation and search for lower states of the perfect supercell, in the DFT code (160 atoms): 51 s on one H200.", "DD-r²SCAN relaxation and search for lower states, in the DFT code, 3 runs (160 atoms): 52 to 77 s each on one H100.", "r²SCAN relaxation and search for lower states of the perfect supercell, in the DFT code (160 atoms): 311 s on 8 vCPUs (AMD EPYC).", "r²SCAN relaxation and search for lower states, in the DFT code, 3 runs (160 atoms): 364 to 913 s each on 8 vCPUs (AMD EPYC 9755)."]}